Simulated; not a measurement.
{"subject": "a clean grain boundary", "material": "NiAl (CsCl type)", "boundary": "Σ11 (332)[1-10] symmetric tilt boundary", "method": "Plane-wave PAW DFT in our DFT code, at 0 K, without vibrations or spin–orbit coupling. The cell is a periodic bicrystal of 80 atoms, with two equivalent boundaries about 13 Å apart. r²SCAN relaxed its atoms (to 0.01 eV/Å, from a shaken start in place of the program's test for saddles) and its third vector, with the other two held at r²SCAN's bulk lattice. The boundary's energy is the bicrystal's excess over the perfect crystal, on the same k-points in the plane. The work of separation is the energy to part one boundary into two faces in the same repeat, so it has no plastic work and no larger reconstruction. The faces are as the cut leaves them, and may keep part of the boundary. r²SCAN relaxed the faces on a coarser mesh, and their energy is on the bicrystal's. The values in PBEsol and RPBE are single points on r²SCAN's structures, scaled evenly to each method's own bulk volume. The bicrystal's mesh has 96 k-points, a Gaussian smearing of 0.15 eV is extrapolated to none, and the smooth cutoff's middle is 480 eV in r²SCAN, 450 eV in PBEsol and 450 eV in RPBE. The search for lower electronic states was on for these energies.", "search": "Potentials only proposed the structures. 1,338 trials, many with annealing, varied the grains' slide and the boundary's number of atoms, in repeats of up to 2 coincidence cells, at the crystal's own composition. Most ran on the learned potential NEP89, and the learned potential PET-MAD ranked the best. The first two searches, which were independent, ended on the same energy. No other form came close on the potential, and r²SCAN relaxed this one. The cut is the weakest that the potential found among 67 flat and wavy ones.", "lab_check": "Our energies of conducting compounds' boundaries have no lab check, as we found no usable measurement.", "our_tests": "These are of samples from all our crystals. Of 62 boundaries searched again, about three times as long and from other seeds, 4 fell by 3 to 5% in energy and no other by over 1%. In 30, grains 1.7 times as thick changed the energy by 1.3% on average (at most 6.5%), and the excess volume by 0.03 Å (10% of its mean). Relaxing 13 again, with no symmetry and the program's own tolerances and test for saddles, left 12 within 0.5%, while one grain of the other transformed. On six, VASP's r²SCAN was within 3% of our DFT code's in the work of separation, and in the energy within 4%, or 0.003 J/m² for a twin of 0.02.", "doubts": ["Its work of separation is an upper bound, as a larger repeat or a further search may find a weaker cut."], "geometry": {"relation": "The upper grain is the lower one turned by 180° about the boundary's normal.", "disorientation_deg": 50.5, "lower_grain's_directions": {"x": "[1-10]", "y": "[11-3]"}, "r²SCAN_lattice_constants_A": [2.864, 2.864, 2.864], "in_series": ["symmetric tilt about [1-10], at 129.5° (the tilt angle, which is 0° on (001))", "the misorientation of the (113) twin, on other planes through [1-10], at 90.0° (the plane's inclination to (113))"]}, "boundary_energy_J_m2": {"r²SCAN": 0.906, "PBEsol": 0.822, "RPBE": 0.74}, "work_of_separation_J_m2": {"r²SCAN": 3.31, "PBEsol": 3.48, "RPBE": 2.7}, "agreement": "The methods agree on the sign of the boundary's energy, and span 18% of r²SCAN's value. The methods agree on the sign of the work of separation, and span 24% of r²SCAN's value.", "r²SCAN_form": {"about": "A bond joins unlike atoms within 3.1 Å, so any between like atoms go uncounted. An atom is disturbed if its nearest shells, of twelve or more atoms, lie, as a root mean square, over a tenth of the shortest bond from their places in either grain. A hole's radius is the distance from its middle to the nearest nucleus. Counts are for one boundary.", "excess_volume_A3_per_A2": 0.32, "repeat_in_coincidence_cells": 1, "repeat's_area_A2": 38.5, "the_boundary's_plane_is": "a glide plane", "disturbed_atoms_per_nm2": 41.6, "net_bonds_missing_per_nm2": 15.6, "bonds_cut_in_separation_per_nm2": 26.0, "shortest_distances_A": {"bicrystal": {"Al–Al": 2.8, "Al–Ni": 2.35, "Ni–Ni": 2.45}, "bulk": {"Al–Al": 2.86, "Al–Ni": 2.48, "Ni–Ni": 2.86}}, "roomiest_hole's_radius_A": {"bicrystal": 1.89, "bulk": 1.6}}, "r²SCAN_sites": {"about": "The 11 most disturbed of the boundary's unlike sites, and then the bulk's.", "columns": ["element", "height_over_the_boundary_A", "in_each_repeat", "bonds", "shortest_bond_A", "mean_bond_A", "voronoi_volume_A3", "bader_charge_e"], "rows": [["Al", 1.1, 2, 7, 2.35, 2.51, 12.8, 1.74], ["Ni", 0.01, 2, 7, 2.36, 2.53, 12.0, -1.64], ["Al", 1.42, 2, 9, 2.48, 2.62, 13.3, 1.77], ["Ni", 2.45, 2, 7, 2.38, 2.47, 11.7, -1.96], ["Ni", 1.25, 2, 7, 2.35, 2.44, 11.5, -2.23], ["Al", 0.47, 2, 6, 2.44, 2.47, 13.2, 1.69], ["Ni", 1.58, 2, 8, 2.49, 2.57, 12.9, -1.6], ["Al", 2.86, 2, 7, 2.47, 2.49, 12.6, 1.81], ["Al", 3.59, 2, 8, 2.39, 2.44, 11.5, 1.96], ["Ni", 2.9, 2, 8, 2.46, 2.51, 12.0, -1.66], ["Ni", 4.11, 2, 8, 2.47, 2.51, 11.9, -1.63], ["Ni", "bulk", null, 8, 2.48, 2.48, 11.7, -1.94], ["Al", "bulk", null, 8, 2.48, 2.48, 11.7, 1.94]]}, "r²SCAN_structure": {"about": "The relaxed bicrystal, in Cartesian Å. One boundary lies at z = 12.54, and the other at about 0.", "cell": [[4.05, 0.0, 0.0], [0.0, 9.498, 0.0], [0.0, 0.0, 25.073]], "atoms": ["Ni 3.04 8.76 0.01", "Al 1.01 2.73 0.47", "Al 3.04 6.35 1.10", "Ni 3.04 1.52 1.25", "Al 1.01 0.09 1.42", "Ni 1.01 4.97 1.58", "Al 3.04 3.68 2.33", "Ni 3.04 8.49 2.45", "Al 1.01 7.14 2.86", "Ni 1.01 2.31 2.90", "Ni 3.04 5.85 3.49", "Al 3.04 1.09 3.59", "Al 1.01 4.53 4.08", "Ni 1.01 9.27 4.11", "Ni 3.04 3.25 4.72", "Al 3.04 7.98 4.78", "Ni 1.01 6.68 5.34", "Al 1.01 1.94 5.37", "Al 3.04 5.40 5.96", "Ni 3.04 0.63 5.98", "Ni 1.01 4.12 6.55", "Al 1.01 8.85 6.58", "Al 3.04 2.81 7.17", "Ni 3.04 7.57 7.19", "Al 1.01 6.27 7.76", "Ni 1.01 1.50 7.81", "Ni 3.04 4.98 8.43", "Al 3.04 0.22 8.45", "Al 1.01 3.66 8.94", "Ni 1.01 8.40 9.04", "Ni 3.04 2.44 9.64", "Al 3.04 7.11 9.67", "Ni 1.01 5.76 10.09", "Al 1.01 1.07 10.20", "Ni 3.04 9.27 10.95", "Al 3.04 4.66 11.11", "Ni 1.01 3.23 11.29", "Al 1.01 7.90 11.43", "Al 3.04 2.02 12.07", "Ni 1.01 5.49 12.53", "Ni 1.01 0.74 12.54", "Al 3.04 6.77 13.00", "Al 1.01 3.15 13.64", "Ni 1.01 7.98 13.79", "Al 3.04 9.41 13.96", "Ni 3.04 4.52 14.12", "Al 1.01 5.82 14.87", "Ni 1.01 1.01 14.98", "Al 3.04 2.36 15.40", "Ni 3.04 7.19 15.44", "Ni 1.01 3.65 16.03", "Al 1.01 8.41 16.13", "Al 3.04 4.97 16.62", "Ni 3.04 0.23 16.64", "Ni 1.01 6.25 17.26", "Al 1.01 1.52 17.31", "Ni 3.04 2.82 17.88", "Al 3.04 7.56 17.90", "Al 1.01 4.10 18.49", "Ni 1.01 8.87 18.52", "Ni 3.04 5.38 19.09", "Al 3.04 0.65 19.12", "Al 1.01 6.69 19.71", "Ni 1.01 1.93 19.73", "Al 3.04 3.23 20.30", "Ni 3.04 8.00 20.35", "Ni 1.01 4.52 20.97", "Al 1.01 9.28 20.99", "Al 3.04 5.83 21.48", "Ni 3.04 1.10 21.58", "Ni 1.01 7.05 22.17", "Al 1.01 2.39 22.21", "Ni 3.04 3.74 22.63", "Al 3.04 8.43 22.74", "Ni 1.01 0.23 23.49", "Al 1.01 4.84 23.65", "Ni 3.04 6.27 23.82", "Al 3.04 1.60 23.97", "Al 1.01 7.48 24.61", "Ni 3.04 4.01 25.07"]}, "run_times": ["search for the boundary's low forms, on the learned potential NEP89 (in LAMMPS) and the learned potential PET-MAD, 2 runs: 874 to 913 s each on 16 vCPUs (AMD EPYC).", "r²SCAN relaxation of the bulk, in our DFT code (2 atoms): 13 s on 16 vCPUs (AMD EPYC).", "r²SCAN relaxation of one form of the boundary, with single points of it and of the perfect crystal, in our DFT code (80 atoms): 145 s on 16 vCPUs (AMD EPYC).", "r²SCAN single points of the bicrystal and the perfect crystal, in our DFT code (80 atoms): 952 s on 16 vCPUs (AMD EPYC).", "search for the weakest cut, on the learned potential PET-MAD (80 atoms): 47 s on 16 vCPUs (AMD EPYC).", "r²SCAN relaxation and single point of the cleaved cell, in our DFT code (80 atoms): 690 s on 16 vCPUs (AMD EPYC).", "PBEsol relaxation of the bulk, in our DFT code (2 atoms): 12 s on 16 vCPUs (AMD EPYC).", "PBEsol single points of the bicrystal and the perfect crystal, in our DFT code (80 atoms): 296 s on 16 vCPUs (AMD EPYC).", "PBEsol single point of the cleaved cell, in our DFT code (80 atoms): 253 s on 16 vCPUs (AMD EPYC).", "RPBE relaxation of the bulk, in our DFT code (2 atoms): 17 s on 16 vCPUs (AMD EPYC).", "RPBE single points of the bicrystal and the perfect crystal, in our DFT code (80 atoms): 543 s on 16 vCPUs (AMD EPYC).", "RPBE single point of the cleaved cell, in our DFT code (80 atoms): 205 s on 16 vCPUs (AMD EPYC)."]}